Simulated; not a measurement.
{"material": "Fm-3m SrS(100) on Fm-3m HfO₂(111)", "family": "junctions of semiconductors and insulators", "design": {"substrate": "HfO2 Fm-3m", "film": "SrS", "fit": 1}, "method": "One abrupt interface between two stoichiometric slabs in vacuum, at 0 K, with the film strained to the substrate. Indices are on the axes of each space group's standard setting. Each crystal was relaxed beforehand in r²SCAN+rVV10 in VASP. The learned potential PET-MAD ranked its faces and endings, and with D3 chose the arrangement, and but for magnetic metals and some other magnets set the film's thinning and inner displacements and each slab's far face, which DFT holds as they are. r²SCAN+rVV10 in our DFT code (PAW, 480 eV, dipole correction) relaxed up to 6 Å on each side of the interface, and the same atoms of each slab alone, for up to three pairs of endings. The values are those of the pair with the highest work of separation less the cost of its two cuts, which is the potential's less what the bare slabs gain in DFT. Band edges are those of the unstrained bulk crystals in HSE06, plus any spin–orbit shift from r²SCAN in VASP, lined up by the atoms' potentials in each slab's middle, and followed to the interface along any field there.", "check_against_measurements": {"summary": "The valence offsets were compared with published measurements on 103 pairs, whatever face was measured, and the conduction offsets on 40, many of them derived from measured gaps. They were 0.91 and 0.93 eV off (root mean square). Half of the valence offsets were within 0.38 eV, but 19 missed by over 1 eV, and the worst by 3.9 eV. Sorted afterwards, those with a face that is said to be made neutral by a partly filled plane, or with a warning of a field, did no better than predicting no change, and those with a gap of over 6 eV were about 1.2 eV off. The work and the dipole are unchecked. About a fifth of the library was added after this comparison: most of its magnets, ordered alloys and semimetals, every crystal of over 24 atoms, and those with Pr, Nd or a noble gas.", "properties": {"valence offset": {"bar": "missed, with a mean error in a change of 0.92 eV, against a bar of 0.35 and 1.76 for predicting no change", "least_change_taken_as_resolved": "0.95 eV"}, "conduction offset": {"bar": "missed, with a mean error in a change of 0.70 eV, against a bar of 0.35 and 1.42 for predicting no change", "least_change_taken_as_resolved": "0.95 eV"}}}, "known_limit": "Our DFT code often warns that a k-mesh, which is shifted off Γ, lacks the crystal's symmetry. For 107 bulk crystals with that warning, the HSE06 gaps were within 0.1 eV of VASP's. Its effect on the slabs is untested.", "warnings": ["Nothing tests how far the two crystals would react in time, or whether this interface could be grown. Other faces, endings or oxygen contents can give very different values."], "substrate": {"formula": "HfO2", "space_group": "Fm-3m", "lattice_lengths_A": [5.038, 5.038, 5.038], "face": "(111)", "cells_in_the_ending": 1, "outer_planes_before_relaxing": "O, Hf at 0.7 Å, O at 1.5 Å, O at 2.9 Å", "on_the_relaxed_bare_face": "each element's outermost atom lies at a depth of 0.0 Å for O and 0.8 Å for Hf", "hse06_gap_eV": 5.43, "r2scan_rvv10_gap_without_spin_orbit_coupling_eV": 4.29, "spin_orbit_coupling_included": true, "bare_ionisation_energy_eV": 7.87, "bare_electron_affinity_eV": 2.44}, "film": {"formula": "SrS", "space_group": "Fm-3m", "lattice_lengths_A": [6.025, 6.025, 6.025], "face": "(100)", "cells_in_the_ending": 1, "outer_planes_before_relaxing": "SrS, SrS at 3.0 Å", "on_the_relaxed_bare_face": "each element's outermost atom lies at a depth of 0.0 Å for S and 0.0 Å for Sr", "note": "The lattice lengths are the unstrained crystal's, and the bare levels the strained film's.", "hse06_gap_eV": 3.42, "r2scan_rvv10_gap_without_spin_orbit_coupling_eV": 2.86, "spin_orbit_coupling_included": true, "bare_ionisation_energy_eV": 5.15, "bare_electron_affinity_eV": 1.74}, "fit": "3 cells of SrS(100) on 5 of HfO₂(111), with [001] along [1-21], in 55.0 Å² and 141 atoms; the film is strained by +2.4% and −1.5% in the plane and +0.1% along its normal", "values": {"valence_offset_eV": 1.65, "conduction_offset_eV": -0.37, "work_of_separation_J_per_m2": 0.65, "shortest_distance_across_A": 2.52, "interface_dipole_eV": -1.07, "alignment": "straddling (type I), with the lower conduction edge in SrS and the higher valence edge in SrS"}, "standard_errors": {}, "definitions": {"valence_offset_eV": "The film's valence edge less the substrate's.", "conduction_offset_eV": "The film's conduction edge less the substrate's.", "work_of_separation_J_per_m2": "The energy to part the interface into two relaxed slabs, with the film still strained.", "shortest_distance_across_A": "The shortest distance between an atom of the substrate and one of the film.", "interface_dipole_eV": "How far joining raises the film's levels against the substrate's, from where a common vacuum level puts them."}, "search": ["the learned potential PET-MAD, with D3's dispersion, relaxed 32 placings, and has a work of separation of 0.74 J/m² for this one", "HfO₂ ends, before relaxing and in one cell of its face, in O, Hf at 0.7 Å, O at 1.5 Å, O at 2.9 Å", "SrS ends, before relaxing and in one cell of its face, in SrS, SrS at 3.0 Å"], "other_endings": [], "bonding": "shortest distance across 2.52 Å (Sr–O, the film's atom first); contacts within 1.17 times their covalent radii and 0.7 Å of both atoms' shortest: Sr–O 5.5 per nm² at 2.52–2.64 Å, S–Hf 1.8 per nm² at 2.66 Å", "structure": {"cell_A": [[0.0, 6.17, 0.0], [-8.906, -3.085, 0.0], [0.0, 0.0, 50.4]], "symbols": "O Hf O O Hf O O Hf O O Hf O O Hf O O Hf O O Hf O O Hf O O Hf O O Hf O O Hf O O Hf O O Hf O O Hf O O Hf O O Hf O O Hf O O Hf O O Hf O O Hf O O Hf O O Hf O O Hf O O Hf O O Hf O O Hf O O Hf O O Hf O O Hf O O Hf O O Hf O O Hf O O Hf O O Hf O O Hf O Sr S Sr S Sr S Sr S Sr S Sr S Sr S Sr S Sr S Sr S Sr S Sr S Sr S Sr S Sr S Sr S Sr S Sr S", "substrate_atoms": 105, "positions_from_the_learned_potential_A": [[-7.12, 2.06, 6.83], [-7.13, -0.01, 7.63], [-5.34, 1.03, 8.37], [-7.12, -0.0, 9.77], [-5.35, 1.03, 10.51], [-7.12, 2.06, 11.24], [-5.34, 1.03, 12.7], [-7.12, 2.06, 13.43], [-7.12, 0.0, 14.16], [-7.12, 2.06, 15.61], [-7.12, 0.0, 16.34], [-5.34, 1.03, 17.07], [-7.12, 0.0, 18.52], [-5.34, 1.03, 19.25], [-7.12, 2.06, 19.98], [-5.3, 1.14, 21.47], [-7.13, 2.05, 22.18], [-7.13, -0.0, 22.61], [-7.12, 1.79, 24.56], [-7.12, 0.04, 25.6], [-4.98, 1.16, 26.11], [-3.56, 2.06, 6.83], [-3.57, -0.01, 7.63], [-1.78, 1.03, 8.37], [-3.56, -0.0, 9.77], [-1.79, 1.03, 10.51], [-3.56, 2.06, 11.24], [-1.78, 1.03, 12.7], [-3.56, 2.06, 13.43], [-3.56, 0.0, 14.16], [-3.56, 2.06, 15.61], [-3.56, 0.0, 16.34], [-1.78, 1.03, 17.07], [-3.56, 0.0, 18.52], [-1.78, 1.03, 19.25], [-3.56, 2.06, 19.98], [-1.8, 0.96, 21.49], [-3.52, 2.02, 22.12], [-3.67, -0.07, 22.91], [-3.61, 2.1, 24.21], [-3.57, 0.05, 24.95], [-1.82, 1.1, 25.69], [-5.34, -1.03, 6.83], [-5.35, 3.08, 7.63], [-3.56, 4.11, 8.37], [-5.34, 3.08, 9.77], [-3.57, 4.11, 10.51], [-5.34, -1.03, 11.24], [-3.56, 4.11, 12.7], [-5.34, -1.03, 13.43], [-5.34, 3.09, 14.16], [-5.34, -1.03, 15.61], [-5.34, 3.09, 16.34], [-3.56, 4.11, 17.07], [-5.34, 3.09, 18.52], [-3.56, 4.11, 19.25], [-5.34, -1.03, 19.98], [-3.54, 4.05, 21.49], [-5.44, -1.02, 22.17], [-5.52, 3.23, 23.07], [-5.56, -0.85, 24.55], [-5.31, 3.11, 25.13], [-3.53, 4.19, 25.69], [-8.9, -1.03, 6.83], [-0.0, 6.16, 7.63], [-7.12, -2.06, 8.37], [-8.91, 3.08, 9.77], [-7.13, -2.06, 10.51], [-0.0, 2.06, 11.24], [-7.12, -2.06, 12.7], [0.0, 2.06, 13.43], [-0.0, 0.0, 14.16], [0.0, 2.06, 15.61], [-0.0, 0.0, 16.34], [-7.12, -2.06, 17.07], [-0.0, 0.0, 18.52], [-7.12, -2.06, 19.25], [0.0, 2.06, 19.98], [-7.12, -2.12, 21.36], [-8.81, -1.02, 22.17], [-8.72, -2.94, 23.08], [-8.69, -0.85, 24.57], [-0.04, 0.03, 25.14], [-7.12, -2.29, 26.1], [-1.78, 5.14, 6.83], [-1.78, 3.08, 7.63], [-8.9, 1.03, 8.37], [-1.78, 3.08, 9.77], [-0.01, 4.11, 10.51], [-1.78, 5.14, 11.24], [-0.0, 4.11, 12.7], [-1.78, 5.14, 13.43], [-1.78, 3.09, 14.16], [-1.78, 5.14, 15.61], [-1.78, 3.09, 16.34], [-0.0, 4.11, 17.07], [-1.78, 3.09, 18.52], [0.0, 4.11, 19.25], [-1.78, 5.14, 19.98], [-0.05, 4.24, 21.47], [-1.82, 5.1, 22.12], [-1.67, 3.01, 22.92], [-1.72, 5.19, 24.21], [-1.77, 3.13, 24.96], [-0.36, 4.26, 26.12], [-4.13, 3.62, 43.52], [-1.17, 3.62, 43.57], [-4.13, 0.54, 40.58], [-4.13, 3.62, 40.57], [-4.14, 3.62, 37.57], [-4.14, 0.54, 37.57], [-4.14, 0.54, 34.55], [-4.14, 3.62, 34.55], [-4.13, 3.63, 31.53], [-4.17, 0.55, 31.56], [-4.11, 0.64, 28.49], [-4.18, 3.64, 28.66], [-1.17, 0.54, 43.52], [-7.1, 3.62, 43.57], [-1.16, 3.63, 40.58], [-1.16, 0.54, 40.57], [-1.17, 0.54, 37.57], [-1.17, 3.62, 37.57], [-1.17, 3.62, 34.55], [-1.17, 0.54, 34.55], [-1.18, 0.55, 31.53], [-1.14, 3.64, 31.57], [-1.19, 3.72, 28.5], [-1.12, 0.55, 28.66], [-7.1, 0.54, 43.52], [-4.13, 0.54, 43.57], [-7.1, 3.63, 40.58], [-7.1, 0.54, 40.57], [-7.11, 0.54, 37.57], [-7.11, 3.62, 37.57], [-7.11, 3.62, 34.55], [-7.11, 0.54, 34.55], [-7.11, 0.51, 31.51], [-7.11, 3.6, 31.58], [-7.11, 3.57, 28.56], [-7.11, 0.4, 28.29]], "relaxed_positions_A": [[-7.12, 2.06, 6.83], [-7.13, -0.01, 7.63], [-5.34, 1.03, 8.37], [-7.12, -0.0, 9.77], [-5.35, 1.03, 10.51], [-7.12, 2.06, 11.24], [-5.34, 1.03, 12.7], [-7.12, 2.06, 13.43], [-7.12, 0.0, 14.16], [-7.12, 2.06, 15.61], [-7.12, 0.0, 16.34], [-5.34, 1.03, 17.07], [-7.12, 0.0, 18.52], [-5.34, 1.03, 19.25], [-7.12, 2.06, 19.98], [-5.3, 1.15, 21.46], [-7.13, 2.05, 22.21], [-7.13, -0.01, 22.59], [-7.12, 1.79, 24.51], [-7.12, 0.04, 25.6], [-5.0, 1.16, 26.09], [-3.56, 2.06, 6.83], [-3.57, -0.01, 7.63], [-1.78, 1.03, 8.37], [-3.56, -0.0, 9.77], [-1.79, 1.03, 10.51], [-3.56, 2.06, 11.24], [-1.78, 1.03, 12.7], [-3.56, 2.06, 13.43], [-3.56, 0.0, 14.16], [-3.56, 2.06, 15.61], [-3.56, 0.0, 16.34], [-1.78, 1.03, 17.07], [-3.56, 0.0, 18.52], [-1.78, 1.03, 19.25], [-3.56, 2.06, 19.98], [-1.8, 0.97, 21.48], [-3.54, 2.03, 22.13], [-3.66, -0.07, 22.9], [-3.61, 2.09, 24.2], [-3.58, 0.04, 24.95], [-1.81, 1.09, 25.66], [-5.34, -1.03, 6.83], [-5.35, 3.08, 7.63], [-3.56, 4.11, 8.37], [-5.34, 3.08, 9.77], [-3.57, 4.11, 10.51], [-5.34, -1.03, 11.24], [-3.56, 4.11, 12.7], [-5.34, -1.03, 13.43], [-5.34, 3.09, 14.16], [-5.34, -1.03, 15.61], [-5.34, 3.09, 16.34], [-3.56, 4.11, 17.07], [-5.34, 3.09, 18.52], [-3.56, 4.11, 19.25], [-5.34, -1.03, 19.98], [-3.55, 4.05, 21.48], [-5.43, -1.03, 22.2], [-5.49, 3.22, 23.07], [-5.56, -0.84, 24.51], [-5.3, 3.1, 25.14], [-3.54, 4.18, 25.66], [-8.9, -1.03, 6.83], [-0.0, 6.16, 7.63], [-7.12, -2.06, 8.37], [-8.91, 3.08, 9.77], [-7.13, -2.06, 10.51], [-0.0, 2.06, 11.24], [-7.12, -2.06, 12.7], [0.0, 2.06, 13.43], [0.0, 0.0, 14.16], [0.0, 2.06, 15.61], [0.0, 0.0, 16.34], [-7.12, -2.06, 17.07], [0.0, 0.0, 18.52], [-7.12, -2.06, 19.25], [0.0, 2.06, 19.98], [-7.12, -2.13, 21.37], [-8.82, -1.03, 22.2], [-8.75, -2.95, 23.07], [-8.69, -0.84, 24.52], [-0.04, 0.02, 25.15], [-7.12, -2.28, 26.07], [-1.78, 5.14, 6.83], [-1.78, 3.08, 7.63], [-8.9, 1.03, 8.37], [-1.78, 3.08, 9.77], [-0.01, 4.11, 10.51], [-1.78, 5.14, 11.24], [0.0, 4.11, 12.7], [-1.78, 5.14, 13.43], [-1.78, 3.09, 14.16], [-1.78, 5.14, 15.61], [-1.78, 3.09, 16.34], [0.0, 4.11, 17.07], [-1.78, 3.09, 18.52], [0.0, 4.11, 19.25], [-1.78, 5.14, 19.98], [-0.05, 4.24, 21.46], [-1.81, 5.11, 22.13], [-1.68, 3.01, 22.9], [-1.72, 5.17, 24.2], [-1.76, 3.12, 24.95], [-0.34, 4.25, 26.09], [-4.14, 3.62, 43.52], [-1.17, 3.62, 43.57], [-4.14, 0.54, 40.59], [-4.14, 3.62, 40.57], [-4.14, 3.62, 37.57], [-4.14, 0.53, 37.57], [-4.14, 0.53, 34.56], [-4.14, 3.62, 34.56], [-4.13, 3.63, 31.56], [-4.17, 0.55, 31.54], [-4.12, 0.63, 28.52], [-4.19, 3.63, 28.64], [-1.17, 0.53, 43.52], [-7.11, 3.62, 43.57], [-1.17, 3.62, 40.59], [-1.17, 0.53, 40.57], [-1.17, 0.53, 37.57], [-1.17, 3.62, 37.57], [-1.17, 3.62, 34.56], [-1.17, 0.53, 34.56], [-1.18, 0.54, 31.56], [-1.14, 3.63, 31.54], [-1.2, 3.71, 28.52], [-1.13, 0.55, 28.64], [-7.11, 0.53, 43.52], [-4.14, 0.53, 43.57], [-7.11, 3.62, 40.59], [-7.11, 0.53, 40.57], [-7.11, 0.53, 37.57], [-7.11, 3.62, 37.57], [-7.11, 3.62, 34.56], [-7.11, 0.53, 34.56], [-7.11, 0.51, 31.56], [-7.11, 3.6, 31.56], [-7.11, 3.57, 28.57], [-7.11, 0.38, 28.24]], "largest_force_eV_per_A": 0.04}, "run_times": ["structure search with the learned potential PET-MAD and D3 (141 atoms): 335 s on 16 vCPUs (AMD EPYC).", "r²SCAN+rVV10 potentials and edges of a bulk crystal in our DFT code, 2 runs (2 to 3 atoms): 4 to 7 s each on 16 vCPUs (AMD EPYC, Intel Xeon).", "HSE06 band edges of a bulk crystal in our DFT code, 2 runs (2 to 3 atoms): 4 to 8 s each on 16 vCPUs (AMD EPYC, Intel Xeon).", "r²SCAN+rVV10 relaxation of a slab in our DFT code, 3 runs (36 to 141 atoms): 58 to 409 s each on 16 vCPUs (AMD EPYC, Intel Xeon).", "r²SCAN+rVV10 single point of a slab in our DFT code, 3 runs (36 to 141 atoms): 52 to 214 s each on 16 vCPUs (AMD EPYC, Intel Xeon)."]}